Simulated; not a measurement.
{"series": "Local modes of La_Al–H_i in α-Al₂O₃, by charge", "what_changes": "the charge", "about": "These values are gathered from the members' own records, and the series may have further members that aren't given here. A pair of members is compared in the methods that have both. The methods disagree on it if two put it in opposite orders, each by more than any stated margin, and it's otherwise too close to tell if one is within that margin. Signs are counted likewise. A percentage is null where the mean size is within the margin. Agreement between methods doesn't show that they're right.", "quantities": [{"quantity": "the harmonic wavenumber of the highest local vibrational mode of the defect's light atoms and their neighbours, in cm⁻¹", "methods_and_checks": ["Plane-wave PAW DFT in VASP, by finite displacements, in cells of 64 to 224 sites. Each method relaxes the defect itself, on one fixed lattice. A mode counts as local only outside the host's phonon bands, so a defect with none may still vibrate faster than one whose mode lies in a gap between them. Another method's value is for the mode that is highest in r²SCAN, though it may not be that method's own highest. It's r²SCAN's value times their ratio, which may be from a smaller cell or fewer k-points. A small v is a vacancy. For modes of H, r²SCAN passed a check against 43 measured lines, mostly stretches, in Si, Ge, III–V and II–VI compounds and oxides. Taking the anharmonic fundamental where one is given, it was 3.3% off on average and 12% at worst, and its changes between defects in one host were 15% off, with the right sign in all 61 that were over 3%. Ten of those stretches have only a harmonic value, which was 5% too high on average. With the same anharmonic shifts, HSE06 was about 4% off (mostly too high), PBEsol 6% (mostly too low) and RPBE 3%."], "members": [{"member": "-1", "note": "In r²SCAN it lies 125% above the host's phonon bands. The light atom with the largest share is H (97%), which is nearest to Al at 1.70 Å and Al at 1.73 Å.", "r²SCAN": 1970.0, "HSE06": 1960.0, "PBEsol": 1889.0, "RPBE": 1936.0}, {"member": "+1", "note": "In r²SCAN it lies 284% above the host's phonon bands. The light atom with the largest share is H (94%), which is nearest to O at 0.98 Å.", "r²SCAN": 3368.0, "HSE06": 3462.0, "PBEsol": 3061.0, "RPBE": 3248.0}], "agreement": {"margin": 10.0, "all methods": {"on_each_member's_sign": {"agree": 2, "disagree": 0}, "on_each_pair's_order": {"agree": 1, "disagree": 0}}, "HSE06 against r²SCAN": {"on_each_member's_sign": {"agree": 2, "disagree": 0}, "on_each_pair's_order": {"agree": 1, "disagree": 0}, "mean_difference": 42.0, "mean_absolute_difference_as_percent_of_the_mean_size": 1.9, "mean_absolute_difference_in_changes_between_members_as_percent_of_their_mean_size": 7.4}, "PBEsol against r²SCAN": {"on_each_member's_sign": {"agree": 2, "disagree": 0}, "on_each_pair's_order": {"agree": 1, "disagree": 0}, "mean_difference": -194.0, "mean_absolute_difference_as_percent_of_the_mean_size": 7.3, "mean_absolute_difference_in_changes_between_members_as_percent_of_their_mean_size": 16.2}, "RPBE against r²SCAN": {"on_each_member's_sign": {"agree": 2, "disagree": 0}, "on_each_pair's_order": {"agree": 1, "disagree": 0}, "mean_difference": -77.0, "mean_absolute_difference_as_percent_of_the_mean_size": 2.9, "mean_absolute_difference_in_changes_between_members_as_percent_of_their_mean_size": 6.2}}}]}